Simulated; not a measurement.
{"formula": "Cs2SrV2O7", "space_group": "C2/c", "property": "orbital make-up of the electronic states", "method": {"name": "r²SCAN, with Löwdin's projections of the states", "program": "our DFT code", "known_error": "In our tests on 61 crystals, our DFT code and VASP agreed within 0.05 eV on a centre and 1 point on a share nine times in ten, but another choice of orbitals often changes a share by 10 to 60% of itself, and typically moves a centre by 0.1 eV, or by 0.3 for an early metal's d and 0.7 for a metal's p."}, "notes": ["Our DFT code projects the states on free atoms' orbitals, made orthogonal by Löwdin's method, and our own script averages over energy, so counts and shares are approximate.", "A shell's centre is the mean energy of the middle 80% of its filled states, over all its element's atoms, and its marks are the means around their 10% and 90% points. Its count includes its share of the bonds, so a formally empty shell has one too.", "What a shell has below the lowest energy that is counted, as in the 2s bands of N, O and F, is left out, so its count can be short.", "Energies are from the valence-band top, and states are counted down to −12 eV, or −17 for Cs 5p. A shell may have gaps between its marks, so its centre is a mean and needn't be a level. Weight in a distant band can pull a mark far out, and the centre too.", "The shares of the highest filled and the lowest empty state are means over any states that are degenerate with them. Those within 0.3 eV can differ, since a flatter band nearby can outweigh that state.", "The rest of the states lies in shells that aren't named, such as most elements' outer s, or in no orbital, as between the atoms. Most metals' empty p shells aren't projected on, so their neighbours' counts and shares take in part of that weight.", "The empty d shell of Sr is projected on for the shares, and not for the counts.", "The empty d shell of Cs isn't projected on, so the other atoms' shares take in part of that weight.", "The d shell of Sr is wide enough to take in part of the neighbours' states, so its weight in the filled states can be too high.", "These states are calculated without spin–orbit coupling, which would split Cs 5p.", "The remaining notes are on the crystal's structure and ground state.", "In a chromate or an alkali metal's vanadate, the gap in r²SCAN can be too wide, as four were by 15 to 23% in our tests."], "structure": {"cell": {"a": 10.845, "b": 6.197, "c": 14.414, "beta": 107.3}, "sites": [["Cs", "8f", 0.1514, 0.2212, 0.6667], ["Sr", "4c", 0.25, 0.25, 0], ["V", "8f", 0.0276, 0.2693, 0.3691], ["O", "4e", 0, 0.1499, 0.25], ["O", "8f", 0.1029, 0.4905, 0.8743], ["O", "8f", 0.1192, 0.304, 0.1143], ["O", "8f", 0.1179, 0.0896, 0.4471]], "relaxed_in": "r²SCAN", "starting_structure": "a guess, made by putting other elements into another crystal's structure, and relaxing or resizing it with learned potentials"}, "values": {"filled_shells": {"Cs 5p": {"electrons_per_atom": 5.9, "centre_eV": -6.21, "lower_mark_eV": -6.5, "upper_mark_eV": -5.5}, "V 3d": {"electrons_per_atom": 3.0, "centre_eV": -2.57, "lower_mark_eV": -3.4, "upper_mark_eV": -1.7}, "O 2p": {"electrons_per_atom": 4.9, "centre_eV": -1.51, "lower_mark_eV": -3.0, "upper_mark_eV": -0.2}}, "shares_within_0.3_eV_of_the_valence_band_top_percent": {"O 2p": 97, "Sr 4d": 1, "the rest": 2}, "shares_within_0.3_eV_of_the_conduction_band_bottom_percent": {"V 3d": 69, "O 2p": 23, "Sr 4d": 3, "the rest": 4}, "shares_of_the_highest_filled_state_percent": {"O 2p": 99, "the rest": 1}, "shares_of_the_lowest_empty_state_percent": {"V 3d": 70, "O 2p": 19, "Sr 4d": 7, "the rest": 4}}, "ground_state": {"method": "r²SCAN", "program": "our DFT code", "energy_above_hull_meV_per_atom": 0, "magnetic_order": "none"}, "notes_on_the_results": {"notes": ["The highest energy at which Cs 5p holds most of the states is −5.92 eV, and the next band begins 2.15 eV above that."]}, "run_times": {"this_property": ["Our DFT code, r²SCAN single point with density of states, 2 runs (24 atoms, 5×5×5 k-mesh, 11×11×11 k-mesh for the density of states): 1.9 to 3.4 min each on 16 vCPUs.", "Of these, the runs added for the analysis of the shells (methods run: r²SCAN) used 30 vCPU-minutes.", "Of these, the runs added for the analysis of the band edges (methods run: r²SCAN) used 54 vCPU-minutes.", "A calculation may also rest on runs that weren't added for it."]}}